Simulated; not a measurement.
{"property": "ideal shear strength", "host": "InP", "host_structure": "zinc-blende", "load": "shear on (1 1 1) along [1 1 -2]", "guest": "As on 1 of 8 P sites", "cell": "In8P7As", "series": ["The ideal strength of zinc-blende InP in shear on (1 1 1) along [1 1 -2], with a guest on 1 of 8 P sites", "The ideal strength of zinc-blende InP in shear on (1 1 1) along [1 1 -2], by its share of As on P sites"], "definition": "The crystal's (1 1 1) planes, whose normal is z, are sheared evenly towards [1 1 -2], which is x, with its atoms and the other five stresses relaxed. The guests form an ordered, neutral superlattice, whether or not so much would dissolve. Its planes of guests can set the peak, so a random solution's strength may be quite different. The ideal strength is the first peak of the true stress against the engineering strain, along a path that keeps the cell's periodicity and the symmetry that the load leaves. It is an upper bound for a crystal with no defects, and real ones usually fail far below it.", "method": "r²SCAN, PBEsol and RPBE each relaxed the crystal and followed its own path, in VASP 6.6.1 (a patched build), in a cell of 16 atoms with 216 k-points and Gaussian smearing of 0.1 eV. All values are from plane waves to 600 eV and the PAW datasets In_d_GW, P_h and As_d. Stresses were corrected for the basis's Pulay stress. An optimiser of ours relaxed whatever the load's symmetry leaves free, until what was left should change the stress by about 1% or 0.02 GPa, though a point, even the peak, can be some 6% high where the crystal is about to give way. The highest point was then nudged, within that symmetry, and relaxed again more tightly. A fall of under 2% or 0.1 GPa isn't counted as a peak. The peak is the highest calculated point, so its strain can be off by half a step, and its stress can be about 2% low. HSE06 is a single point at r²SCAN's peak, on 8 k-points. Its stress is the slope of its energy along that path, with r²SCAN's change to the finer mesh added, so it only estimates its own peak. The runs had no spin, and at the highest stress a start from parallel moments found no lower state. With no load, the cell was also relaxed from a shake, which found nothing over 0.015 eV lower. It was then relaxed with each unlike bond of the guest pulled open by 1 Å, which found nothing over 0.01 eV lower. The pure host's path, on its own usual k-mesh, was tested near its highest stress, and further back if it was unstable there. The test took the phonons by finite displacements (Phonopy), at the 16 wavevectors of a supercell of 32 atoms with 48 k-points, and long waves in every direction from the elastic constants under that stress. It misses instabilities at other wavevectors, and any that has healed by that strain. Wavevectors are in the conventional cell's reciprocal vectors. Gaps are those on the k-mesh. There is no spin–orbit coupling, zero-point motion or temperature.", "known_errors": "Values of this sort haven't been checked against measurements. In a sample of cases, a finer k-mesh with less smearing moved most peaks by under 1%, but several metals' by up to 7%. Where a curve pauses, the mesh can also decide whether that pause counts as the first peak, and so change the value severalfold. Single points in a second code, our DFT code, on the same structures gave most peak stresses within 2%, and all over 1 GPa within 6%. Where PBEsol's peak was estimated in the same way as HSE06's, as a test, it missed that functional's own by 1% at the median, but by over 10% in a few cases.", "doubts": ["Some of these results are doubtful; see the notes after them."], "peak_stress_GPa": {"r2SCAN": 4.57, "PBEsol": 3.83, "RPBE": 4.2, "HSE06": 5.29}, "agreement": "The methods span 1.46 GPa, or 33% of their mean size.", "strain_at_the_peak_percent": {"r2SCAN": 38.5, "PBEsol": 31.5, "RPBE": 38.5}, "how_the_path_ends": {"r2SCAN, PBEsol and RPBE": "The stress passes through a smooth peak."}, "earlier_instability": "Whether a distortion that the path forbids sets in earlier wasn't tested. In r²SCAN, in the pure host, no tested phonon or long wave is clearly unstable at a strain of 31.5%, where the stress is 96% of its highest.", "pure_host_peak_stress_on_the_same_k_points_GPa": {"r2SCAN": 4.76, "PBEsol": 3.98, "RPBE": 4.41}, "change_from_the_pure_host_percent": {"r2SCAN": -4.0, "PBEsol": -3.8, "RPBE": -4.7}, "agreement_on_the_change": "The methods agree on the sign. They span 0.9 percentage points, or 22% of their mean size.", "unstrained_crystal": {"space_group": "F-43m (216)", "conventional_cell_to_which_the_indices_refer_as_a_mean_over_the_supercell": {"r2SCAN": {"a_ang": 5.931}, "PBEsol": {"a_ang": 5.904}, "RPBE": {"a_ang": 6.046}}, "volume_that_the_guest_adds_good_to_about_1_r2SCAN_ang3": 5.1, "structure_r2SCAN": {"cell_ang": [[-2.421, 4.194, 6.848], [-2.421, -4.194, 6.848], [4.842, 0.0, 6.848]], "atoms_ang": ["In 0.000 0.000 -0.043", "In 2.462 0.000 3.439", "P 2.418 0.000 5.994", "In -1.231 -2.132 3.439", "P -1.209 -2.094 5.994", "In 1.212 -2.099 6.847", "P 1.209 -2.094 9.414", "In -1.231 2.132 3.439", "P -1.209 2.094 5.994", "In 1.212 2.099 6.847", "P 1.209 2.094 9.414", "In -2.424 0.000 6.847", "P -2.418 0.000 9.414", "In 0.000 0.000 10.275", "P 0.000 0.000 12.840", "As 0.000 0.000 2.568"]}}, "path_r2SCAN": {"columns": ["strain_percent", "stress_GPa", "energy_meV_per_atom", "volume_change_percent", "strain_along_z_percent", "the_In–As_bond_that_stretches_most_ang", "gap_eV"], "rows": ["0.0 | 0.0 | 0.0 | 0.0 | 0.0 | 2.611 | 0.88", "1.4 | 0.36 | 0.4 | 0.0 | 0.0 | 2.611 | 0.84", "3.5 | 0.87 | 2.5 | 0.0 | 0.0 | 2.612 | 0.78", "7.0 | 1.63 | 9.8 | -0.1 | 0.0 | 2.615 | 0.68", "10.5 | 2.28 | 21.1 | -0.3 | 0.0 | 2.619 | 0.6", "14.0 | 2.83 | 36.1 | -0.6 | -0.1 | 2.625 | 0.52", "17.5 | 3.28 | 54.1 | -1.0 | -0.2 | 2.632 | 0.46", "21.0 | 3.65 | 74.6 | -1.5 | -0.4 | 2.641 | 0.42", "24.5 | 3.96 | 97.2 | -2.0 | -0.6 | 2.65 | 0.39", "28.0 | 4.21 | 121.5 | -2.7 | -0.9 | 2.661 | 0.25", "31.5 | 4.41 | 147.3 | -3.4 | -1.2 | 2.673 | 0.06", "35.0 | 4.54 | 173.8 | -4.2 | -1.6 | 2.689 | 0.0", "38.5 | 4.57 | 200.7 | -5.2 | -2.0 | 2.706 | 0.0", "42.0 | 4.5 | 227.1 | -6.2 | -2.4 | 2.727 | 0.0", "45.5 | 4.25 | 252.1 | -7.7 | -2.8 | 2.769 | 0.0"]}, "path_PBEsol_strain_percent_and_stress_GPa": "0.0 0.0; 1.4 0.34; 3.5 0.81; 7.0 1.52; 10.5 2.13; 14.0 2.64; 17.5 3.05; 21.0 3.37; 24.5 3.62; 28.0 3.77; 31.5 3.83; 35.0 3.74; 38.5 3.42", "path_RPBE_strain_percent_and_stress_GPa": "0.0 0.0; 1.4 0.33; 3.5 0.79; 7.0 1.49; 10.5 2.09; 14.0 2.61; 17.5 3.04; 21.0 3.4; 24.5 3.68; 28.0 3.91; 31.5 4.08; 35.0 4.2; 38.5 4.2; 42.0 4.07", "at_the_highest_stress_r2SCAN": {"space_group": "Cm (8)", "stresses_xx_yy_zz_yz_xz_xy_GPa_tension_positive": [0.0, -0.01, 0.0, 0.0, 4.57, 0.0], "bonds_in_the_cell_with_their_lengths_unstrained_and_here_ang": ["2 In–As: 2.61 to 2.71", "4 In–P: 2.57 to 2.65", "4 In–P: 2.56 to 2.63", "2 In–P: 2.57 to 2.64", "2 In–P: 2.57 to 2.63", "2 In–P: 2.56 to 2.60", "2 In–As: 2.61 to 2.61", "2 more sets", "4 In–P: 2.57 to 2.55", "2 In–P: 2.56 to 2.54", "2 In–P: 2.57 to 2.54"], "structure": {"cell_ang": [[0.409, 4.411, 6.712], [0.409, -4.411, 6.712], [7.091, 0.0, 6.712]], "atoms_ang": ["In -0.118 0.000 -0.025", "In 3.582 0.000 3.474", "P 4.498 0.000 5.907", "In 0.178 -2.226 3.389", "P 1.220 -2.211 5.804", "In 3.668 -2.247 6.803", "P 4.802 -2.211 9.196", "In 0.178 2.226 3.389", "P 1.220 2.211 5.804", "In 3.668 2.247 6.803", "P 4.802 2.211 9.196", "In 0.361 0.000 6.743", "P 1.472 0.000 9.147", "In 3.931 0.000 10.124", "P 4.984 0.000 12.539", "As 1.104 0.000 2.389"]}}, "gaps_there_on_HSE06's_mesh_eV": {"HSE06": 0.02, "r2SCAN": 0.0}, "notes_on_the_results": {"doubts": ["HSE06's estimate is rough, since on its coarser k-mesh the same estimate of r²SCAN's own stress is 9% off."]}, "run_times": ["r²SCAN relaxation of the crystal, in VASP, 2 runs (2 atoms): 41 to 186 s each on 16 vCPUs (AMD EPYC, Intel Xeon).", "r²SCAN relaxations of the crystal with its guest, in VASP (16 atoms): 948 s on 32 vCPUs (AMD EPYC).", "r²SCAN relaxation of the crystal, in VASP (16 atoms): 1,821 s on 32 vCPUs (AMD EPYC).", "r²SCAN relaxations along the path, in VASP, 8 runs (16 atoms): 1,329 to 3,118 s each on 32 vCPUs (AMD EPYC, Intel Xeon).", "r²SCAN relaxations along the path, in VASP, 7 runs (2 atoms): 278 to 1,731 s each on 16 vCPUs (AMD EPYC, Intel Xeon).", "r²SCAN phonons and stiffness of the unstrained crystal, in VASP (32 atoms): 2,566 s on 32 vCPUs (AMD EPYC).", "r²SCAN phonons and stiffness of the strained crystal, in VASP (32 atoms): 9,819 s on 32 vCPUs (Intel Xeon).", "r²SCAN single point at the peak, and a trial of moments, in VASP (16 atoms): 1,444 s on 32 vCPUs (AMD EPYC).", "HSE06 single point at the peak, in VASP (16 atoms): 2,538 s on 32 vCPUs (AMD EPYC).", "r²SCAN single point at the peak, in VASP (16 atoms): 64 s on 32 vCPUs (AMD EPYC).", "PBEsol relaxation of the crystal, in VASP (16 atoms): 216 s on 32 vCPUs (AMD EPYC).", "PBEsol relaxations along the path, in VASP, 5 runs (16 atoms): 658 to 2,417 s each on 32 vCPUs (AMD EPYC, Intel Xeon).", "PBEsol relaxation of the crystal, in VASP (2 atoms): 33 s on 16 vCPUs (AMD EPYC).", "PBEsol relaxations along the path, in VASP (2 atoms): 707 s on 16 vCPUs (AMD EPYC).", "RPBE relaxation of the crystal, in VASP (16 atoms): 333 s on 32 vCPUs (AMD EPYC).", "RPBE relaxations along the path, in VASP, 5 runs (16 atoms): 709 to 2,827 s each on 32 vCPUs (AMD EPYC, Intel Xeon).", "RPBE relaxation of the crystal, in VASP (2 atoms): 25 s on 16 vCPUs (Intel Xeon).", "RPBE relaxations along the path, in VASP (2 atoms): 771 s on 16 vCPUs (AMD EPYC)."]}